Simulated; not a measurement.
{"material": "Fm-3m YB₁₂(110) on C2/c Nb₂O₅(100)", "family": "metals on semiconductors and insulators", "design": {"substrate": "Nb2O5", "film": "YB12", "fit": 1}, "method": "One abrupt interface between two stoichiometric slabs in vacuum, at 0 K, with the film strained to the substrate. Indices are on the axes of each space group's standard setting. Each crystal was relaxed beforehand in r²SCAN+rVV10 in VASP. The learned potential PET-MAD ranked its faces and endings, and with D3 chose the arrangement, and but for magnetic metals and some other magnets set the film's thinning and inner displacements and each slab's far face, which DFT holds as they are. r²SCAN+rVV10 in our DFT code (PAW, 480 eV, dipole correction) relaxed up to 6 Å on each side of the interface, and the same atoms of each slab alone, for up to three pairs of endings. The values are those of the pair with the highest work of separation less the cost of its two cuts, which is the potential's less what the bare slabs gain in DFT. Band edges are those of the unstrained bulk crystals in HSE06, plus any spin–orbit shift from r²SCAN in VASP, lined up by the atoms' potentials in each slab's middle, and followed to the interface along any field there.", "check_against_measurements": {"summary": "The barriers were compared with published measurements on 249 pairs, whatever face was measured and with a pair's two barriers related by its measured gap, and were 0.45 eV off for electrons and 0.53 for holes (root mean square), with the largest misses on wide gaps. Their differences between two substrates under one metal beat predicting none, though for electrons only narrowly without the gaps of over 5 eV, but those between two metals on one substrate didn't: they were 0.44 eV off against 0.38, though 70% of those measured at 0.2 eV or more had the right sign. The works were compared with those of 62 pairs, mostly from liquid drops on ceramics or glass and then raised by 28% (the median by which the solid metals' calculated surface energies exceed their liquids' measured surface tensions), and were 0.76 J/m² too high on average, most of all on nitrides, SiC and diamond, and their differences were worse than predicting none (1.04 against 0.54 J/m²). The dipole is unchecked. Where two metals' barriers were calculated to differ by 0.65 eV or more, the measured difference was typically a third of that, so a ranking of metals is the calculation's, and may not hold in real contacts. The 25 electron barriers that were calculated at 0.6 eV or less, with 1.5 eV or more for holes, were 0.5 eV too low on average. About a fifth of the library was added after this comparison: most of its magnets, ordered alloys and semimetals, every crystal of over 24 atoms, and those with Pr, Nd or a noble gas. Eleven electron barriers with those metals, seven of them Cr's, were then 0.77 eV off, or 0.43 without Cr on BN, which was 2.2 eV too low. Three more were stopped unfinished.", "properties": {"electron barrier": {"bar": "missed, with an error in a change of substrate of 0.63 eV, against a bar of 0.40 and 1.31 for predicting no change", "least_change_taken_as_resolved": "0.65 eV"}, "hole barrier": {"bar": "missed, with an error in a change of substrate of 0.80 eV, against a bar of 0.40 and 1.71 for predicting no change", "least_change_taken_as_resolved": "0.8 eV"}}, "failed": {"a barrier's change between two metals on one substrate": "an error of 0.44 eV, against a bar of 0.40 and 0.38 for predicting no change", "work of separation": "an error in a change of 1.04 J/m², against a bar of 0.45 and 0.54 for predicting no change"}}, "known_limit": "Against measurements of liquid metals on crystals with a gap, this method's works of separation did worse than predicting no change. They are those of ideal, clean faces, and can be many times the measured ones, above all on diamond, SiC and nitrides. Our DFT code often warns that a k-mesh, which is shifted off Γ, lacks the crystal's symmetry. For 107 bulk crystals with that warning, the HSE06 gaps were within 0.1 eV of VASP's. Its effect on the slabs is untested.", "warnings": ["Nothing tests how far the two crystals would react in time, or whether this interface could be grown. Other faces, endings or oxygen contents can give very different values."], "caution": "Some of these results are doubtful; see the notes after them.", "substrate": {"formula": "Nb2O5", "space_group": "C2/c", "lattice_lengths_A": [12.77, 4.868, 5.545], "face": "(100)", "cells_in_the_ending": 1, "outer_planes_before_relaxing": "O₂, Nb₂ at 0.8 Å, O₂ at 1.2 Å, O₂ at 2.5 Å", "on_the_relaxed_bare_face": "each element's outermost atom lies at a depth of 0.0 Å for O and 0.9 Å for Nb", "hse06_gap_eV": 4.11, "r2scan_rvv10_gap_without_spin_orbit_coupling_eV": 3.09, "spin_orbit_coupling_included": true, "bare_ionisation_energy_eV": 8.82, "bare_electron_affinity_eV": 4.72}, "film": {"formula": "YB12", "space_group": "Fm-3m", "lattice_lengths_A": [7.488, 7.488, 7.488], "face": "(110)", "cells_in_the_ending": 1, "outer_planes_before_relaxing": "YB₂, B₅ at 0.9 Å, B₅ at 1.8 Å, YB₂ at 2.6 Å", "on_the_relaxed_bare_face": "each element's outermost atom lies at a depth of 0.0 Å for Y and 0.3 Å for B", "note": "The lattice lengths are the unstrained crystal's, and the bare levels the strained film's.", "bare_work_function_eV": 3.39}, "fit": "2 cells of YB₁₂(110) on 3 of Nb₂O₅(100), with [1-10] along [001], in 81.0 Å² and 230 atoms; the film is strained by +4.7% and −2.5% in the plane and +0.5% along its normal", "values": {"electron_barrier_eV": 0.27, "hole_barrier_eV": 3.84, "work_of_separation_J_per_m2": 2.01, "shortest_distance_across_A": 1.4, "interface_dipole_eV": -1.6}, "standard_errors": {"electron_barrier_eV": 0.2, "hole_barrier_eV": 0.2, "interface_dipole_eV": 0.2}, "definitions": {"electron_barrier_eV": "The substrate's conduction edge less the Fermi level.", "hole_barrier_eV": "The Fermi level less the substrate's valence edge.", "work_of_separation_J_per_m2": "The energy to part the interface into two relaxed slabs, with the film still strained.", "shortest_distance_across_A": "The shortest distance between an atom of the substrate and one of the film.", "interface_dipole_eV": "How far joining raises the film's levels against the substrate's, from where a common vacuum level puts them.", "standard_errors": "Rough allowances for tied endings, a field in a slab, charge in r²SCAN's bands or a semimetal's gap on the k-mesh. They aren't statistical, and leave out the method's own error."}, "search": ["the learned potential PET-MAD, with D3's dispersion, relaxed 30 placings of 3 pairs of endings, and has a work of separation of 2.36 J/m² for this one", "Nb₂O₅ ends, before relaxing and in one cell of its face, in O₂, Nb₂ at 0.8 Å, O₂ at 1.2 Å, O₂ at 2.5 Å", "YB₁₂ ends, before relaxing and in one cell of its face, in YB₂, B₅ at 0.9 Å, B₅ at 1.8 Å, YB₂ at 2.6 Å"], "other_endings": ["in the same DFT with YB₁₂ ending in B₅, B₅ at 0.9 Å, YB₂ at 1.8 Å, B₅ at 2.7 Å, which ranks 0.17 J/m² behind: electron barrier 0.38 eV, hole barrier 3.72 eV, dipole +0.42 eV and work of separation 1.79 J/m², with a bare work function of 5.52 eV for YB₁₂ and B–O nearest across (its joined cell's furthest atom, of Nb, moved 0.83 Å; less sure, for charge in r²SCAN's own bands and states deep in a bare slab's gap)"], "bonding": "shortest distance across 1.40 Å (B–O, the film's atom first); contacts within 1.17 times their covalent radii and 0.7 Å of both atoms' shortest: B–O 4.9 per nm² at 1.40–1.47 Å, B–Nb 4.9 per nm² at 2.17–2.65 Å, Y–O 7.4 per nm² at 2.23–2.50 Å", "structure": {"cell_A": [[0.0, 5.545, 0.0], [-14.604, 0.0, 0.0], [0.0, 0.0, 43.2]], "symbols": "O O Nb Nb O O O O O O Nb Nb O O O O Nb Nb O O O O O O Nb Nb O O O O Nb Nb O O O O O O Nb Nb O O O O Nb Nb O O O O O O Nb Nb O O O O Nb Nb O O O O O O Nb Nb O O O O Nb Nb O O O O O O Nb Nb O O O O Nb Nb O O O O O O Nb Nb O O O O Nb Nb O O O O O O Nb Nb O O O O Nb Nb O O O O O O Nb Nb O O B B B B B B B B B B Y B B B B B B B B B B B B Y B B B B B B B B B B B B Y B B B B B B B B B B B B Y B B B B B B B B B B B B Y B B B B B B B B B B B B Y B B B B B B B B B B B B Y B B B B B B B B B B B B Y B B", "substrate_atoms": 126, "positions_from_the_learned_potential_A": [[-9.59, 5.12, 7.37], [-5.01, 2.35, 7.36], [-8.66, 3.54, 8.16], [-5.95, 0.77, 8.16], [-7.41, 2.12, 8.15], [-7.2, 4.9, 8.15], [-5.38, 0.87, 9.96], [-9.22, 3.64, 9.96], [-7.02, 2.78, 11.29], [-7.58, 0.01, 11.29], [-6.05, 1.32, 11.69], [-8.55, 4.09, 11.69], [-5.22, 4.97, 12.5], [-9.38, 2.2, 12.5], [-6.95, 1.14, 13.59], [-7.65, 3.91, 13.59], [-6.13, 4.81, 14.41], [-8.48, 2.03, 14.41], [-5.14, 3.34, 14.79], [-9.46, 0.57, 14.79], [-7.79, 2.5, 16.13], [-6.82, 5.27, 16.13], [-9.46, 4.43, 17.47], [-5.14, 1.66, 17.47], [-8.48, 2.97, 17.85], [-6.13, 0.19, 17.85], [-7.65, 1.09, 18.66], [-6.95, 3.86, 18.66], [-9.41, 2.78, 19.83], [-5.2, 5.49, 19.77], [-8.54, 0.92, 20.47], [-6.09, 3.72, 20.69], [-7.53, 5.0, 21.03], [-7.01, 2.23, 20.98], [-5.2, 3.95, 22.43], [-9.08, 1.4, 22.27], [-6.7, 0.32, 23.92], [-7.18, 2.97, 24.52], [-5.79, 4.43, 24.75], [-8.37, 1.4, 23.96], [-4.59, 2.7, 24.67], [-9.47, 0.04, 24.66], [-4.73, 5.12, 7.37], [-0.14, 2.35, 7.36], [-3.79, 3.54, 8.16], [-1.09, 0.77, 8.16], [-2.54, 2.12, 8.15], [-2.33, 4.9, 8.15], [-0.51, 0.87, 9.96], [-4.36, 3.64, 9.96], [-2.15, 2.78, 11.29], [-2.72, 0.01, 11.29], [-1.18, 1.32, 11.69], [-3.68, 4.09, 11.69], [-0.35, 4.97, 12.5], [-4.52, 2.2, 12.5], [-2.08, 1.14, 13.59], [-2.79, 3.91, 13.59], [-1.26, 4.81, 14.41], [-3.61, 2.03, 14.41], [-0.28, 3.34, 14.79], [-4.59, 0.57, 14.79], [-2.92, 2.5, 16.13], [-1.95, 5.27, 16.13], [-4.59, 4.43, 17.47], [-0.28, 1.66, 17.47], [-3.61, 2.97, 17.85], [-1.26, 0.19, 17.85], [-2.79, 1.09, 18.66], [-2.08, 3.86, 18.66], [-4.54, 2.79, 19.76], [-0.32, 5.52, 19.72], [-3.79, 0.99, 20.46], [-1.09, 3.73, 20.49], [-2.44, 5.39, 21.19], [-2.42, 2.57, 21.27], [-0.35, 4.17, 22.1], [-4.57, 1.34, 22.09], [-2.53, 1.38, 23.88], [-2.56, 4.25, 23.52], [-1.33, 0.12, 22.94], [-3.61, 2.8, 23.04], [-0.36, 2.87, 24.62], [-4.1, 4.95, 25.78], [-14.46, 5.12, 7.37], [-9.88, 2.35, 7.36], [-13.53, 3.54, 8.16], [-10.82, 0.77, 8.16], [-12.27, 2.12, 8.15], [-12.07, 4.9, 8.15], [-10.25, 0.87, 9.96], [-14.09, 3.64, 9.96], [-11.89, 2.78, 11.29], [-12.45, 0.01, 11.29], [-10.92, 1.32, 11.69], [-13.42, 4.09, 11.69], [-10.09, 4.97, 12.5], [-14.25, 2.2, 12.5], [-11.82, 1.14, 13.59], [-12.52, 3.91, 13.59], [-11.0, 4.81, 14.41], [-13.35, 2.03, 14.41], [-10.01, 3.34, 14.79], [-14.33, 0.57, 14.79], [-12.66, 2.5, 16.13], [-11.68, 5.27, 16.13], [-14.33, 4.43, 17.47], [-10.01, 1.66, 17.47], [-13.35, 2.97, 17.85], [-11.0, 0.19, 17.85], [-12.52, 1.09, 18.66], [-11.82, 3.86, 18.66], [-14.3, 2.72, 19.76], [-10.08, 5.54, 19.83], [-13.39, 0.93, 20.62], [-10.95, 3.7, 20.67], [-12.46, 4.99, 20.98], [-11.97, 2.22, 21.07], [-10.48, 4.11, 22.46], [-14.46, 1.2, 22.23], [-12.16, 0.16, 24.55], [-12.22, 2.82, 24.61], [-10.97, 4.25, 24.36], [-13.65, 1.57, 24.97], [-9.66, 2.67, 24.63], [-0.36, 0.01, 24.62], [-11.03, 4.71, 35.72], [-0.94, 0.58, 35.84], [-13.17, 2.16, 35.7], [-13.82, 0.58, 35.84], [-1.6, 2.16, 35.69], [-2.26, 5.21, 35.19], [-12.01, 3.29, 35.32], [-12.49, 5.2, 35.18], [-2.75, 3.29, 35.32], [-0.08, 1.81, 34.99], [-0.08, 4.18, 34.17], [-11.03, 0.45, 34.42], [-11.03, 2.21, 34.35], [-0.08, 1.67, 33.27], [-12.11, 3.25, 33.31], [-2.42, 5.13, 33.38], [-2.65, 3.25, 33.3], [-12.34, 5.13, 33.37], [-13.34, 2.37, 32.43], [-1.23, 0.52, 32.5], [-1.42, 2.37, 32.43], [-13.52, 0.52, 32.49], [-11.03, 4.35, 32.47], [-3.73, 1.43, 31.59], [-0.07, 3.32, 31.58], [-0.08, 5.09, 31.58], [-3.73, 4.31, 30.76], [-1.34, 0.56, 30.7], [-13.35, 2.41, 30.67], [-13.42, 0.55, 30.69], [-1.38, 2.42, 30.67], [-2.56, 5.22, 29.81], [-12.13, 3.29, 29.76], [-12.19, 5.23, 29.75], [-2.61, 3.31, 29.79], [-0.07, 1.52, 29.89], [-0.07, 4.25, 28.98], [-3.73, 0.55, 28.7], [-3.73, 2.36, 28.72], [-0.08, 1.51, 28.25], [-12.38, 3.38, 27.89], [-2.36, 5.17, 28.02], [-2.47, 3.37, 27.94], [-12.39, 5.16, 27.9], [-13.71, 2.41, 27.13], [-1.1, 0.58, 27.24], [-1.14, 2.4, 27.24], [-13.73, 0.57, 27.13], [-3.82, 4.57, 27.19], [-3.43, 1.52, 26.12], [-0.3, 3.38, 25.95], [-0.28, 5.1, 25.99], [-3.73, 4.71, 35.72], [-8.24, 0.58, 35.84], [-5.86, 2.16, 35.7], [-6.52, 0.58, 35.84], [-8.9, 2.16, 35.69], [-9.56, 5.21, 35.19], [-4.71, 3.29, 35.32], [-5.19, 5.2, 35.18], [-10.05, 3.29, 35.32], [-7.38, 1.81, 34.99], [-7.38, 4.18, 34.17], [-3.73, 0.45, 34.42], [-3.72, 2.21, 34.35], [-7.38, 1.67, 33.27], [-4.81, 3.25, 33.31], [-9.72, 5.13, 33.38], [-9.95, 3.25, 33.3], [-5.04, 5.13, 33.37], [-6.04, 2.37, 32.43], [-8.54, 0.52, 32.5], [-8.72, 2.37, 32.43], [-6.22, 0.52, 32.49], [-3.73, 4.35, 32.47], [-11.03, 1.43, 31.59], [-7.38, 3.32, 31.58], [-7.38, 5.09, 31.58], [-11.03, 4.3, 30.73], [-8.65, 0.56, 30.69], [-6.07, 2.43, 30.68], [-6.12, 0.58, 30.73], [-8.71, 2.41, 30.68], [-9.88, 5.24, 29.78], [-4.86, 3.32, 29.79], [-4.89, 5.24, 29.87], [-9.92, 3.3, 29.77], [-7.38, 1.53, 29.9], [-7.39, 4.24, 29.06], [-11.03, 0.57, 28.63], [-11.02, 2.42, 28.6], [-7.35, 1.58, 28.26], [-5.0, 3.36, 27.96], [-9.65, 5.17, 27.96], [-9.65, 3.38, 27.92], [-5.15, 5.16, 28.15], [-6.31, 2.46, 27.21], [-8.28, 0.53, 27.23], [-8.29, 2.5, 27.16], [-6.36, 0.57, 27.27], [-10.99, 4.28, 27.07], [-10.74, 1.43, 26.15], [-7.32, 3.35, 25.93], [-7.28, 5.08, 26.28]], "relaxed_positions_A": [[-9.59, 5.12, 7.37], [-5.01, 2.35, 7.36], [-8.66, 3.54, 8.16], [-5.95, 0.77, 8.16], [-7.41, 2.12, 8.15], [-7.2, 4.9, 8.15], [-5.38, 0.87, 9.96], [-9.22, 3.64, 9.96], [-7.02, 2.78, 11.29], [-7.58, 0.01, 11.29], [-6.05, 1.32, 11.69], [-8.55, 4.09, 11.69], [-5.22, 4.97, 12.5], [-9.38, 2.2, 12.5], [-6.95, 1.14, 13.59], [-7.65, 3.91, 13.59], [-6.13, 4.81, 14.41], [-8.48, 2.03, 14.41], [-5.14, 3.34, 14.79], [-9.46, 0.57, 14.79], [-7.79, 2.5, 16.13], [-6.82, 5.27, 16.13], [-9.46, 4.43, 17.47], [-5.14, 1.66, 17.47], [-8.48, 2.97, 17.85], [-6.13, 0.19, 17.85], [-7.65, 1.09, 18.66], [-6.95, 3.86, 18.66], [-9.4, 2.8, 19.81], [-5.18, 5.52, 19.74], [-8.56, 0.96, 20.49], [-6.1, 3.76, 20.65], [-7.53, 5.03, 21.01], [-7.0, 2.25, 20.98], [-5.06, 3.96, 22.25], [-9.08, 1.43, 22.27], [-6.74, 0.3, 23.95], [-7.18, 2.98, 24.59], [-5.85, 4.53, 24.97], [-8.36, 1.45, 23.98], [-4.57, 2.83, 24.72], [-9.46, 0.11, 24.68], [-4.73, 5.12, 7.37], [-0.14, 2.35, 7.36], [-3.79, 3.54, 8.16], [-1.09, 0.77, 8.16], [-2.54, 2.12, 8.15], [-2.33, 4.9, 8.15], [-0.51, 0.87, 9.96], [-4.36, 3.64, 9.96], [-2.15, 2.78, 11.29], [-2.72, 0.01, 11.29], [-1.18, 1.32, 11.69], [-3.68, 4.09, 11.69], [-0.35, 4.97, 12.5], [-4.52, 2.2, 12.5], [-2.08, 1.14, 13.59], [-2.79, 3.91, 13.59], [-1.26, 4.81, 14.41], [-3.61, 2.03, 14.41], [-0.28, 3.34, 14.79], [-4.59, 0.57, 14.79], [-2.92, 2.5, 16.13], [-1.95, 5.27, 16.13], [-4.59, 4.43, 17.47], [-0.28, 1.66, 17.47], [-3.61, 2.97, 17.85], [-1.26, 0.19, 17.85], [-2.79, 1.09, 18.66], [-2.08, 3.86, 18.66], [-4.53, 2.78, 19.72], [-0.32, 5.54, 19.7], [-3.8, 1.03, 20.5], [-1.09, 3.77, 20.53], [-2.41, 5.43, 21.21], [-2.44, 2.6, 21.27], [-0.32, 4.19, 22.12], [-4.56, 1.34, 22.12], [-2.57, 1.39, 23.92], [-2.5, 4.25, 23.57], [-1.35, 0.16, 23.0], [-3.64, 2.87, 23.08], [-0.3, 2.93, 24.66], [-4.05, 5.02, 25.93], [-14.46, 5.12, 7.37], [-9.88, 2.35, 7.36], [-13.53, 3.54, 8.16], [-10.82, 0.77, 8.16], [-12.27, 2.12, 8.15], [-12.07, 4.9, 8.15], [-10.25, 0.87, 9.96], [-14.09, 3.64, 9.96], [-11.89, 2.78, 11.29], [-12.45, 0.01, 11.29], [-10.92, 1.32, 11.69], [-13.42, 4.09, 11.69], [-10.09, 4.97, 12.5], [-14.25, 2.2, 12.5], [-11.82, 1.14, 13.59], [-12.52, 3.91, 13.59], [-11.0, 4.81, 14.41], [-13.35, 2.03, 14.41], [-10.01, 3.34, 14.79], [-14.33, 0.57, 14.79], [-12.66, 2.5, 16.13], [-11.68, 5.27, 16.13], [-14.33, 4.43, 17.47], [-10.01, 1.66, 17.47], [-13.35, 2.97, 17.85], [-11.0, 0.19, 17.85], [-12.52, 1.09, 18.66], [-11.82, 3.86, 18.66], [-14.3, 2.74, 19.75], [-10.09, 5.54, 19.82], [-13.39, 0.97, 20.63], [-10.91, 3.74, 20.73], [-12.45, 5.02, 21.0], [-11.98, 2.24, 21.08], [-10.42, 4.12, 22.46], [-14.5, 1.22, 22.2], [-12.12, 0.24, 24.61], [-12.19, 2.87, 24.74], [-10.96, 4.27, 24.5], [-13.63, 1.56, 25.04], [-9.67, 2.71, 24.65], [-0.4, 0.06, 24.68], [-11.05, 4.71, 35.84], [-0.96, 0.59, 35.96], [-13.19, 2.16, 35.83], [-13.84, 0.59, 35.96], [-1.62, 2.16, 35.81], [-2.28, 5.21, 35.31], [-12.04, 3.3, 35.44], [-12.52, 5.21, 35.3], [-2.77, 3.3, 35.44], [-0.1, 1.82, 35.11], [-0.1, 4.18, 34.29], [-11.05, 0.46, 34.54], [-11.05, 2.22, 34.47], [-0.1, 1.68, 33.39], [-12.13, 3.26, 33.43], [-2.44, 5.13, 33.5], [-2.67, 3.26, 33.42], [-12.36, 5.14, 33.49], [-13.36, 2.38, 32.55], [-1.25, 0.53, 32.62], [-1.44, 2.38, 32.55], [-13.55, 0.53, 32.62], [-11.05, 4.36, 32.59], [-3.75, 1.44, 31.71], [-0.1, 3.33, 31.7], [-0.1, 5.09, 31.7], [-3.74, 4.34, 30.87], [-1.34, 0.55, 30.8], [-13.38, 2.4, 30.78], [-13.46, 0.54, 30.78], [-1.41, 2.41, 30.79], [-2.55, 5.22, 29.92], [-12.16, 3.29, 29.88], [-12.26, 5.21, 29.86], [-2.66, 3.3, 29.92], [-0.1, 1.55, 29.97], [-0.09, 4.25, 29.08], [-3.76, 0.54, 28.76], [-3.74, 2.38, 28.78], [-0.1, 1.53, 28.32], [-12.37, 3.37, 27.99], [-2.36, 5.19, 28.14], [-2.45, 3.39, 28.07], [-12.42, 5.16, 28.0], [-13.68, 2.41, 27.21], [-1.12, 0.57, 27.32], [-1.15, 2.45, 27.31], [-13.74, 0.56, 27.21], [-3.84, 4.66, 27.32], [-3.41, 1.59, 26.15], [-0.36, 3.37, 25.99], [-0.35, 5.17, 26.05], [-3.75, 4.71, 35.84], [-8.26, 0.59, 35.96], [-5.89, 2.16, 35.83], [-6.54, 0.59, 35.96], [-8.92, 2.16, 35.81], [-9.59, 5.21, 35.31], [-4.73, 3.3, 35.44], [-5.21, 5.21, 35.3], [-10.07, 3.3, 35.44], [-7.4, 1.82, 35.11], [-7.4, 4.18, 34.29], [-3.75, 0.46, 34.54], [-3.75, 2.22, 34.47], [-7.4, 1.68, 33.39], [-4.83, 3.26, 33.43], [-9.74, 5.13, 33.5], [-9.97, 3.26, 33.42], [-5.06, 5.14, 33.49], [-6.06, 2.38, 32.55], [-8.56, 0.53, 32.62], [-8.74, 2.38, 32.55], [-6.24, 0.53, 32.62], [-3.75, 4.36, 32.59], [-11.05, 1.44, 31.71], [-7.4, 3.33, 31.7], [-7.4, 5.09, 31.7], [-11.06, 4.33, 30.83], [-8.65, 0.55, 30.8], [-6.07, 2.42, 30.8], [-6.16, 0.57, 30.83], [-8.74, 2.41, 30.8], [-9.86, 5.23, 29.9], [-4.84, 3.31, 29.92], [-4.95, 5.23, 29.98], [-9.95, 3.3, 29.89], [-7.4, 1.57, 30.01], [-7.41, 4.22, 29.16], [-11.06, 0.55, 28.75], [-11.05, 2.39, 28.74], [-7.38, 1.6, 28.36], [-5.04, 3.36, 28.08], [-9.66, 5.16, 28.11], [-9.7, 3.37, 28.03], [-5.19, 5.16, 28.27], [-6.32, 2.48, 27.29], [-8.31, 0.52, 27.37], [-8.34, 2.5, 27.25], [-6.4, 0.53, 27.38], [-10.98, 4.36, 27.16], [-10.72, 1.47, 26.21], [-7.36, 3.28, 26.02], [-7.37, 5.05, 26.41]], "largest_force_eV_per_A": 0.056}, "notes_on_the_results": {"warnings": ["Alone, the slab of Nb₂O₅ has states deep in its gap, as a face that isn't fully reconstructed does. Its bare levels, the dipole and the work may therefore be far from a real surface's, and so may the line-up where the crystals hardly bond.", "The Fermi level has reached r²SCAN's own conduction band, whose carriers hold it back, so the barriers are less sure. The edges are read just behind the relaxed atoms.", "The joined cell has rearranged, moving an atom of Nb in Nb₂O₅ by 1.5 Å, and another search could end elsewhere.", "The crystals have begun to react or mix, and the values include that. These atoms have lost at least half of their shortest bonds to their own crystal, and are bonded to the other: 2 O of Nb₂O₅ (from Nb to B)."]}, "run_times": ["structure search with the learned potential PET-MAD and D3 (230 atoms): 782 s on 16 vCPUs (AMD EPYC).", "r²SCAN+rVV10 potentials and edges of a bulk crystal in our DFT code (14 atoms): 8 s on 16 vCPUs (Intel Xeon).", "HSE06 band edges of a bulk crystal in our DFT code (14 atoms): 19 s on 16 vCPUs (Intel Xeon).", "r²SCAN+rVV10 relaxation of a slab in our DFT code, 5 runs (104 to 230 atoms): 158 to 2,737 s each on 16 vCPUs (Intel Xeon).", "r²SCAN+rVV10 single point of a slab in our DFT code, 5 runs (104 to 230 atoms): 42 to 329 s each on 16 vCPUs (Intel Xeon)."]}